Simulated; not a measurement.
{"material": "Im-3m W(110) on Fm-3m LaN(100)", "family": "metals on semiconductors and insulators", "design": {"substrate": "LaN", "film": "W", "fit": 1}, "method": "One abrupt interface between two stoichiometric slabs in vacuum, at 0 K, with the film strained to the substrate. Each crystal was relaxed beforehand in r²SCAN+rVV10 in VASP. The learned potential PET-MAD ranked its faces and endings, and with D3 chose the arrangement, and but for a ferromagnet set the film's thinning and inner displacements and each slab's far face, which DFT holds as they are. r²SCAN+rVV10 in our DFT code (PAW, 480 eV, dipole correction) relaxed up to 6 Å on each side of the interface, and the same atoms of each slab alone, for up to three pairs of endings. The values are those of the pair with the highest work of separation less what its two cuts cost in the potential. Band edges are those of the unstrained bulk crystals in HSE06, plus any spin–orbit shift from r²SCAN in VASP, lined up by the atoms' potentials in each slab's middle, and followed to the interface along any field there.", "check_against_measurements": {"summary": "The barriers were compared with published measurements on 249 pairs, whatever face was measured and with a pair's two barriers related by its measured gap, and were 0.45 eV off for electrons and 0.53 for holes (root mean square), with the largest misses on wide gaps. Their differences between two substrates under one metal beat predicting none, though for electrons only narrowly without the gaps of over 5 eV, but those between two metals on one substrate didn't: they were 0.44 eV off against 0.38, though 70% of those measured at 0.2 eV or more had the right sign. The works were compared with those of 62 pairs, mostly from liquid drops on ceramics or glass and then raised by 28% (the median by which the solid metals' calculated surface energies exceed their liquids' measured surface tensions), and were 0.76 J/m² too high on average, most of all on nitrides, SiC and diamond, and their differences were worse than predicting none (1.04 against 0.54 J/m²). The dipole is unchecked. Where two metals' barriers were calculated to differ by 0.65 eV or more, the measured difference was typically a third of that, so a ranking of metals is the calculation's, and may not hold in real contacts. The 25 electron barriers that were calculated at 0.6 eV or less, with 1.5 eV or more for holes, were 0.5 eV too low on average. About a fifth of the library was added after this comparison: most of its magnets, ordered alloys and semimetals, every crystal of over 24 atoms, and those with Pr, Nd or a noble gas. Eleven electron barriers with those metals, seven of them Cr's, were then 0.77 eV off, or 0.43 without Cr on BN, which was 2.2 eV too low. Three more were stopped unfinished.", "properties": {"electron barrier": {"bar": "missed, with an error in a change of substrate of 0.63 eV, against a bar of 0.40 and 1.31 for predicting no change", "least_change_taken_as_resolved": "0.65 eV"}, "hole barrier": {"bar": "missed, with an error in a change of substrate of 0.80 eV, against a bar of 0.40 and 1.71 for predicting no change", "least_change_taken_as_resolved": "0.8 eV"}}, "failed": {"a barrier's change between two metals on one substrate": "an error of 0.44 eV, against a bar of 0.40 and 0.38 for predicting no change", "work of separation": "an error in a change of 1.04 J/m², against a bar of 0.45 and 0.54 for predicting no change"}}, "warnings": ["Nothing tests whether the two crystals would react, or whether this interface could be grown. Other faces, endings or oxygen contents can give very different values."], "caution": "Some of these results are doubtful; see the notes after them.", "substrate": {"formula": "LaN", "space_group": "Fm-3m", "lattice_lengths_A": [5.29, 5.29, 5.29], "face": "(100)", "cells_in_the_ending": 1, "outer_planes_before_relaxing": "LaN, LaN at 2.6 Å", "hse06_gap_eV": 0.64, "spin_orbit_coupling_included": true, "bare_ionisation_energy_eV": 3.41, "bare_electron_affinity_eV": 2.77}, "film": {"formula": "W", "space_group": "Im-3m", "lattice_lengths_A": [3.159, 3.159, 3.159], "face": "(110)", "cells_in_the_ending": 1, "outer_planes_before_relaxing": "W, W at 2.2 Å", "bare_work_function_eV": 5.02}, "fit": "6 cells of W(110) on 3 of LaN(100), with [1-1-1] along [001], in 42.0 Å² and 90 atoms; the film is strained by +2.5% and −3.3% in the plane and +0.4% along its normal", "values": {"electron_barrier_eV": -0.61, "hole_barrier_eV": 1.25, "work_of_separation_J_per_m2": 2.33, "shortest_distance_across_A": 1.96, "interface_dipole_eV": 2.85}, "standard_errors": {"electron_barrier_eV": 0.61, "hole_barrier_eV": 0.61}, "definitions": {"electron_barrier_eV": "The substrate's conduction edge less the Fermi level.", "hole_barrier_eV": "The Fermi level less the substrate's valence edge.", "work_of_separation_J_per_m2": "The energy to part the interface into two relaxed slabs, with the film still strained.", "shortest_distance_across_A": "The shortest distance between an atom of the substrate and one of the film.", "interface_dipole_eV": "How far joining raises the film's levels against the substrate's, from where a common vacuum level puts them.", "standard_errors": "Rough allowances for tied endings, a field in a slab or charge in r²SCAN's bands. They aren't statistical, and leave out the method's own error."}, "search": ["the learned potential PET-MAD, with D3's dispersion, relaxed 32 placings, and has a work of separation of 2.64 J/m² for this one", "LaN ends, before relaxing and in one cell of its face, in LaN, LaN at 2.6 Å"], "other_endings": [], "bonding": "shortest distance across 1.96 Å (W–N, the film's atom first); contacts within 1.17 times their covalent radii and 0.7 Å of both atoms' shortest: W–N 7.1 per nm² at 1.96–1.98 Å, W–La 7.1 per nm² at 2.68–2.80 Å", "structure": {"cell_A": [[3.741, 3.741, 0.0], [-7.481, 3.741, 0.0], [0.0, 0.0, 48.0]], "symbols": "La N La N La N La N La N La N La N La N La N La N La N La N La N La N La N La N La N La N La N La N La N La N La N La N La N La N La N W W W W W W W W W W W W W W W W W W W W W W W W W W W W W W W W W W W W", "substrate_atoms": 54, "positions_from_the_learned_potential_A": [[-3.74, 3.74, 6.76], [-1.88, 5.6, 6.85], [-1.87, 5.61, 9.28], [-3.74, 3.74, 9.2], [-3.74, 3.74, 11.88], [-1.87, 5.61, 11.88], [-1.87, 5.61, 14.52], [-3.74, 3.74, 14.52], [-3.74, 3.74, 17.17], [-1.87, 5.61, 17.17], [-1.87, 5.61, 19.81], [-3.74, 3.74, 19.81], [-3.74, 3.74, 22.46], [-1.87, 5.61, 22.46], [-1.83, 5.64, 24.97], [-3.72, 3.76, 25.05], [-3.62, 3.89, 27.51], [-1.59, 5.84, 27.79], [0.0, 0.0, 6.76], [-5.62, 5.6, 6.85], [-5.61, 5.61, 9.28], [-0.0, 0.0, 9.2], [0.0, 0.0, 11.88], [1.87, 1.87, 11.88], [1.87, 1.87, 14.52], [0.0, 0.0, 14.52], [0.0, 0.0, 17.17], [1.87, 1.87, 17.17], [1.87, 1.87, 19.81], [-7.48, 3.74, 19.81], [0.0, 0.0, 22.46], [-5.61, 5.61, 22.46], [1.83, 1.84, 24.97], [-3.76, 7.45, 25.06], [-3.85, 7.31, 27.51], [1.59, 1.64, 27.78], [0.0, 3.74, 6.76], [-1.88, 1.86, 6.85], [-1.87, 1.87, 9.28], [-0.0, 3.74, 9.2], [0.0, 3.74, 11.88], [-1.87, 1.87, 11.88], [-1.87, 1.87, 14.52], [-0.0, 3.74, 14.52], [-0.0, 3.74, 17.17], [-1.87, 1.87, 17.17], [-1.87, 1.87, 19.81], [0.0, 3.74, 19.81], [-0.0, 3.74, 22.46], [-1.87, 1.87, 22.46], [-1.87, 1.87, 24.99], [0.0, 3.74, 25.06], [0.0, 3.73, 27.55], [-1.87, 1.87, 27.78], [-2.8, 6.52, 41.24], [-4.36, 6.84, 39.09], [-2.8, 6.53, 36.85], [-4.36, 6.85, 34.62], [-2.79, 6.55, 32.4], [-4.22, 6.96, 30.34], [-4.67, 4.65, 41.24], [-6.23, 4.97, 39.09], [-4.67, 4.66, 36.85], [-6.23, 4.98, 34.61], [-4.68, 4.64, 32.39], [1.45, 1.45, 29.72], [-3.42, 2.16, 41.24], [-1.24, 6.22, 39.09], [-3.43, 2.17, 36.85], [-1.25, 6.21, 34.61], [-3.45, 2.16, 32.37], [-1.44, 6.02, 29.73], [1.57, 3.41, 41.24], [0.0, 3.72, 39.09], [1.56, 3.41, 36.85], [0.0, 3.73, 34.62], [1.58, 3.43, 32.37], [0.0, 3.73, 30.33], [-1.55, 4.03, 41.24], [-3.11, 4.35, 39.09], [-1.56, 4.04, 36.85], [-3.12, 4.34, 34.62], [-1.57, 4.02, 32.37], [-3.25, 4.25, 30.34], [-0.3, 1.54, 41.24], [-1.87, 1.85, 39.09], [-0.31, 1.54, 36.85], [-1.87, 1.86, 34.6], [-0.28, 1.56, 32.37], [-1.87, 1.86, 29.76]], "relaxed_positions_A": [[-3.74, 3.74, 6.76], [-1.88, 5.6, 6.85], [-1.87, 5.61, 9.28], [-3.74, 3.74, 9.2], [-3.74, 3.74, 11.88], [-1.87, 5.61, 11.88], [-1.87, 5.61, 14.52], [-3.74, 3.74, 14.52], [-3.74, 3.74, 17.17], [-1.87, 5.61, 17.17], [-1.87, 5.61, 19.81], [-3.74, 3.74, 19.81], [-3.74, 3.74, 22.46], [-1.87, 5.61, 22.46], [-1.82, 5.65, 25.01], [-3.73, 3.74, 25.1], [-3.61, 3.9, 27.53], [-1.56, 5.87, 27.85], [0.0, 0.0, 6.76], [-5.62, 5.6, 6.85], [-5.61, 5.61, 9.28], [-0.0, 0.0, 9.2], [0.0, 0.0, 11.88], [1.87, 1.87, 11.88], [1.87, 1.87, 14.52], [0.0, 0.0, 14.52], [0.0, 0.0, 17.17], [1.87, 1.87, 17.17], [1.87, 1.87, 19.81], [-7.48, 3.74, 19.81], [0.0, 0.0, 22.46], [-5.61, 5.61, 22.46], [1.82, 1.83, 25.01], [-3.75, 7.47, 25.1], [-3.87, 7.32, 27.53], [1.56, 1.6, 27.85], [0.0, 3.74, 6.76], [-1.88, 1.86, 6.85], [-1.87, 1.87, 9.28], [-0.0, 3.74, 9.2], [0.0, 3.74, 11.88], [-1.87, 1.87, 11.88], [-1.87, 1.87, 14.52], [0.0, 3.74, 14.52], [0.0, 3.74, 17.17], [-1.87, 1.87, 17.17], [-1.87, 1.87, 19.81], [0.0, 3.74, 19.81], [0.0, 3.74, 22.46], [-1.87, 1.87, 22.46], [-1.87, 1.87, 25.04], [0.0, 3.74, 25.16], [0.0, 3.74, 27.61], [-1.87, 1.87, 27.83], [-2.8, 6.53, 41.24], [-4.36, 6.85, 39.08], [-2.8, 6.54, 36.85], [-4.36, 6.85, 34.61], [-2.79, 6.56, 32.37], [-4.23, 6.95, 30.29], [-4.67, 4.66, 41.24], [-6.23, 4.98, 39.08], [-4.67, 4.67, 36.85], [-6.23, 4.99, 34.6], [-4.69, 4.65, 32.37], [1.41, 1.41, 29.8], [-3.42, 2.17, 41.24], [-1.24, 6.23, 39.08], [-3.43, 2.18, 36.85], [-1.25, 6.22, 34.6], [-3.45, 2.16, 32.39], [-1.4, 6.06, 29.8], [1.57, 3.42, 41.24], [0.0, 3.73, 39.08], [1.56, 3.42, 36.85], [0.0, 3.74, 34.61], [1.58, 3.44, 32.35], [0.0, 3.74, 30.29], [-1.55, 4.04, 41.24], [-3.11, 4.36, 39.08], [-1.56, 4.05, 36.85], [-3.12, 4.36, 34.61], [-1.58, 4.03, 32.35], [-3.24, 4.26, 30.29], [-0.3, 1.55, 41.24], [-1.87, 1.86, 39.08], [-0.31, 1.55, 36.85], [-1.87, 1.86, 34.59], [-0.29, 1.57, 32.39], [-1.87, 1.87, 29.81]], "largest_force_eV_per_A": 0.043}, "notes_on_the_results": {"known_limit": "Against measurements of liquid metals on crystals with a gap, this method's works of separation did worse than predicting no change. They are those of ideal, clean faces, and can be many times the measured ones, above all on diamond, SiC and nitrides. Our DFT code often warns that a k-mesh, which is shifted off Γ, lacks the crystal's symmetry. For 107 bulk crystals with that warning, the HSE06 gaps were within 0.1 eV of VASP's. Its effect on the slabs is untested. ", "warnings": ["The Fermi level has reached r²SCAN's own conduction band, whose carriers hold it back, so the barriers are less sure. The edges are read just behind the relaxed atoms.", "A negative barrier's size isn't reliable, since the edges were corrected after the charge had settled, and the k-mesh misses the band's extremum. It means that there is little or no barrier, and that the other is about the gap."]}, "run_times": ["structure search with the learned potential PET-MAD and D3 (90 atoms): 101 s on 16 vCPUs (AMD EPYC).", "r²SCAN+rVV10 potentials and edges of a bulk crystal in our DFT code (2 atoms): 3 s on 16 vCPUs (AMD EPYC).", "HSE06 band edges of a bulk crystal in our DFT code (2 atoms): 4 s on 16 vCPUs (AMD EPYC).", "r²SCAN+rVV10 relaxation of a slab in our DFT code, 3 runs (36 to 90 atoms): 27 to 450 s each on 16 vCPUs (AMD EPYC, Intel Xeon).", "r²SCAN+rVV10 single point of a slab in our DFT code, 3 runs (36 to 90 atoms): 29 to 180 s each on 16 vCPUs (AMD EPYC, Intel Xeon)."]}